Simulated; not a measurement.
{"series": "Ordered monolayers: R–NH₂ → RNH₂*; bare rutile TiO₂(110); 2.61 molecules per nm²", "what_changes": "the tail", "about": "These values are gathered from the members' own records, and the series may have further members that aren't given here. A pair of members is compared in the methods that have both. The methods disagree on it if two put it in opposite orders, each by more than any stated margin, and it's otherwise too close to tell if one is within that margin. Signs are counted likewise. A percentage is null where the mean size is within the margin. Agreement between methods doesn't show that they're right.", "quantities": [{"quantity": "the energy of the equation, per molecule, in eV", "methods_and_checks": ["Plane-wave PAW DFT in VASP 6.6.1, at 0 K with no vibrations. rev-vdW-DF2 relaxed the structures, and r²SCAN+rVV10, optB88-vdW and BEEF-vdW are single points on those. These calculations missed our marks against measured monolayers, as their changes of work function are off by 69 to 87%, mostly too negative, and their energies are unchecked. A second, harder search of 55 random layers found a packing over 0.1 eV lower for 3 of them, by up to 0.3 eV (16%). It moved their changes of work function, which depend strongly on the packing, by about 0.14 eV (12%) on average, and by up to 1.6 eV."], "members": [{"member": "R = butyl", "rev-vdW-DF2": -1.65, "r²SCAN+rVV10": -1.79, "optB88-vdW": -1.86, "BEEF-vdW": -1.21}, {"member": "R = phenyl", "rev-vdW-DF2": -1.58, "r²SCAN+rVV10": -1.73, "optB88-vdW": -1.8, "BEEF-vdW": -1.15}, {"member": "R = 1H,1H,2H,2H-perfluorodecyl", "rev-vdW-DF2": -2.03, "r²SCAN+rVV10": -2.32, "optB88-vdW": -2.61, "BEEF-vdW": -1.87}, {"member": "R = dodecyl", "rev-vdW-DF2": -2.28, "r²SCAN+rVV10": -2.43, "optB88-vdW": -2.78, "BEEF-vdW": -1.75}, {"member": "R = octadecyl", "rev-vdW-DF2": -2.81, "r²SCAN+rVV10": -2.97, "optB88-vdW": -3.51, "BEEF-vdW": -2.16}], "agreement": {"margin": 0.1, "all methods": {"on_each_member's_sign": {"agree": 5, "disagree": 0}, "on_each_pair's_order": {"agree": 8, "disagree": 1, "too_close_to_tell": 1}}, "r²SCAN+rVV10 against rev-vdW-DF2": {"on_each_member's_sign": {"agree": 5, "disagree": 0}, "on_each_pair's_order": {"agree": 9, "disagree": 0, "too_close_to_tell": 1}, "mean_difference": -0.178, "mean_absolute_difference_as_percent_of_the_mean_size": 8.6, "mean_absolute_difference_in_changes_between_members_as_percent_of_their_mean_size": 10.0}, "optB88-vdW against rev-vdW-DF2": {"on_each_member's_sign": {"agree": 5, "disagree": 0}, "on_each_pair's_order": {"agree": 9, "disagree": 0, "too_close_to_tell": 1}, "mean_difference": -0.442, "mean_absolute_difference_as_percent_of_the_mean_size": 21.4, "mean_absolute_difference_in_changes_between_members_as_percent_of_their_mean_size": 43.4}, "BEEF-vdW against rev-vdW-DF2": {"on_each_member's_sign": {"agree": 5, "disagree": 0}, "on_each_pair's_order": {"agree": 8, "disagree": 1, "too_close_to_tell": 1}, "mean_difference": 0.442, "mean_absolute_difference_as_percent_of_the_mean_size": 21.4, "mean_absolute_difference_in_changes_between_members_as_percent_of_their_mean_size": 35.0}}}, {"quantity": "the change of work function, in eV", "methods_and_checks": ["Plane-wave PAW DFT in VASP 6.6.1, at 0 K with no vibrations. rev-vdW-DF2 relaxed the structures, and r²SCAN+rVV10, optB88-vdW and BEEF-vdW are single points on those. These calculations missed our marks against measured monolayers, as their changes of work function are off by 69 to 87%, mostly too negative, and their energies are unchecked. A second, harder search of 55 random layers found a packing over 0.1 eV lower for 3 of them, by up to 0.3 eV (16%). It moved their changes of work function, which depend strongly on the packing, by about 0.14 eV (12%) on average, and by up to 1.6 eV."], "members": [{"member": "R = butyl", "rev-vdW-DF2": -1.98, "r²SCAN+rVV10": -2.02, "optB88-vdW": -1.99, "BEEF-vdW": -1.95}, {"member": "R = phenyl", "rev-vdW-DF2": -1.44, "r²SCAN+rVV10": -1.45, "optB88-vdW": -1.45, "BEEF-vdW": -1.41}, {"member": "R = 1H,1H,2H,2H-perfluorodecyl", "rev-vdW-DF2": -0.65, "r²SCAN+rVV10": -0.66, "optB88-vdW": -0.65, "BEEF-vdW": -0.61}, {"member": "R = dodecyl", "rev-vdW-DF2": -1.86, "r²SCAN+rVV10": -1.9, "optB88-vdW": -1.87, "BEEF-vdW": -1.84}, {"member": "R = octadecyl", "rev-vdW-DF2": -1.84, "r²SCAN+rVV10": -1.88, "optB88-vdW": -1.85, "BEEF-vdW": -1.82}], "agreement": {"margin": 0.3, "all methods": {"on_each_member's_sign": {"agree": 5, "disagree": 0}, "on_each_pair's_order": {"agree": 7, "disagree": 0, "too_close_to_tell": 3}}, "r²SCAN+rVV10 against rev-vdW-DF2": {"on_each_member's_sign": {"agree": 5, "disagree": 0}, "on_each_pair's_order": {"agree": 7, "disagree": 0, "too_close_to_tell": 3}, "mean_difference": -0.028, "mean_absolute_difference_as_percent_of_the_mean_size": 1.8, "mean_absolute_difference_in_changes_between_members_as_percent_of_their_mean_size": 2.9}, "optB88-vdW against rev-vdW-DF2": {"on_each_member's_sign": {"agree": 5, "disagree": 0}, "on_each_pair's_order": {"agree": 7, "disagree": 0, "too_close_to_tell": 3}, "mean_difference": -0.008, "mean_absolute_difference_as_percent_of_the_mean_size": 0.5, "mean_absolute_difference_in_changes_between_members_as_percent_of_their_mean_size": 0.6}, "BEEF-vdW against rev-vdW-DF2": {"on_each_member's_sign": {"agree": 5, "disagree": 0}, "on_each_pair's_order": {"agree": 7, "disagree": 0, "too_close_to_tell": 3}, "mean_difference": 0.028, "mean_absolute_difference_as_percent_of_the_mean_size": 1.8, "mean_absolute_difference_in_changes_between_members_as_percent_of_their_mean_size": 1.6}}}]}